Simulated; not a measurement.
{"series": "Ordered monolayers: R = 1H,1H,2H,2H-perfluorodecyl; bare Re(0001); 3.81 molecules per nm²", "what_changes": "the head", "about": "These values are gathered from the members' own records, and the series may have further members that aren't given here. A pair of members is compared in the methods that have both. The methods disagree on it if two put it in opposite orders, each by more than any stated margin, and it's otherwise too close to tell if one is within that margin. Signs are counted likewise. A percentage is null where the mean size is within the margin. Agreement between methods doesn't show that they're right.", "quantities": [{"quantity": "the energy of the equation, per molecule, in eV", "methods_and_checks": ["Plane-wave PAW DFT in VASP 6.6.1, at 0 K with no vibrations. rev-vdW-DF2 relaxed the structures, and r²SCAN+rVV10, optB88-vdW and BEEF-vdW are single points on those. These calculations missed our marks against measured monolayers, as their changes of work function are off by 69 to 87%, mostly too negative, and their energies are unchecked. A second, harder search of 55 random layers found a packing over 0.1 eV lower for 3 of them, by up to 0.3 eV (16%). It moved their changes of work function, which depend strongly on the packing, by about 0.14 eV (12%) on average, and by up to 1.6 eV."], "members": [{"member": "R–COOH → RCOO* + ½ H₂", "rev-vdW-DF2": -1.99, "r²SCAN+rVV10": -2.45, "optB88-vdW": -2.61, "BEEF-vdW": -1.85}, {"member": "R–NH₂ → RNH₂*", "rev-vdW-DF2": -1.69, "r²SCAN+rVV10": -2.0, "optB88-vdW": -2.17, "BEEF-vdW": -1.52}, {"member": "R–PO(OH)₂ → RPO₃H* + ½ H₂", "rev-vdW-DF2": -2.79, "r²SCAN+rVV10": -3.38, "optB88-vdW": -3.41, "BEEF-vdW": -2.33}, {"member": "R–SH → RS* + ½ H₂", "rev-vdW-DF2": -2.66, "r²SCAN+rVV10": -3.09, "optB88-vdW": -3.04, "BEEF-vdW": -2.38}], "agreement": {"margin": 0.1, "all methods": {"on_each_member's_sign": {"agree": 4, "disagree": 0}, "on_each_pair's_order": {"agree": 5, "disagree": 0, "too_close_to_tell": 1}}, "r²SCAN+rVV10 against rev-vdW-DF2": {"on_each_member's_sign": {"agree": 4, "disagree": 0}, "on_each_pair's_order": {"agree": 6, "disagree": 0}, "mean_difference": -0.447, "mean_absolute_difference_as_percent_of_the_mean_size": 19.6, "mean_absolute_difference_in_changes_between_members_as_percent_of_their_mean_size": 21.9}, "optB88-vdW against rev-vdW-DF2": {"on_each_member's_sign": {"agree": 4, "disagree": 0}, "on_each_pair's_order": {"agree": 6, "disagree": 0}, "mean_difference": -0.525, "mean_absolute_difference_as_percent_of_the_mean_size": 23.0, "mean_absolute_difference_in_changes_between_members_as_percent_of_their_mean_size": 21.7}, "BEEF-vdW against rev-vdW-DF2": {"on_each_member's_sign": {"agree": 4, "disagree": 0}, "on_each_pair's_order": {"agree": 5, "disagree": 0, "too_close_to_tell": 1}, "mean_difference": 0.263, "mean_absolute_difference_as_percent_of_the_mean_size": 11.5, "mean_absolute_difference_in_changes_between_members_as_percent_of_their_mean_size": 27.0}}}, {"quantity": "the change of work function, in eV", "methods_and_checks": ["Plane-wave PAW DFT in VASP 6.6.1, at 0 K with no vibrations. rev-vdW-DF2 relaxed the structures, and r²SCAN+rVV10, optB88-vdW and BEEF-vdW are single points on those. These calculations missed our marks against measured monolayers, as their changes of work function are off by 69 to 87%, mostly too negative, and their energies are unchecked. A second, harder search of 55 random layers found a packing over 0.1 eV lower for 3 of them, by up to 0.3 eV (16%). It moved their changes of work function, which depend strongly on the packing, by about 0.14 eV (12%) on average, and by up to 1.6 eV."], "members": [{"member": "R–COOH → RCOO* + ½ H₂", "r²SCAN+rVV10": 0.2}, {"member": "R–NH₂ → RNH₂*", "rev-vdW-DF2": -1.46, "r²SCAN+rVV10": -1.56, "optB88-vdW": -1.44, "BEEF-vdW": -1.37}, {"member": "R–PO(OH)₂ → RPO₃H* + ½ H₂", "rev-vdW-DF2": -0.5}, {"member": "R–SH → RS* + ½ H₂"}]}]}